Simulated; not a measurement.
{"subject": "The ideal tensile strength of the Σ11 (113)[1-10] symmetric tilt boundary of Cu (fcc)", "series": ["Tensile strength of grain boundaries in Cu (fcc): symmetric tilt about [1-10]", "Tensile strength of grain boundaries in Cu (fcc): symmetric tilt about [11-2]", "Tensile strength of grain boundaries in Cu (fcc): the misorientation of the (113) twin, on other planes through [1-10]", "Tensile strength of the Σ11 (113)[1-10] symmetric tilt boundary in fcc crystals"], "method": "Plane-wave PAW DFT in VASP 6.6.1 (our patched build, which its runs name), at 0 K, without vibrations or spin–orbit coupling. A periodic bicrystal is stretched along its boundaries' normal, with its width held at the bulk's and no shear strain, and its atoms are relaxed at each step. The strength is the highest normal stress on that path. r²SCAN, PBEsol and RPBE each have a path of their own, on their own lattice and with their own random shaking. The cell is too small for a crack or a dislocation to start locally, so this is an ideal strength, far above a real one. The cell has 22 sites, is 2.5 Å across at its narrowest, and has two equivalent boundaries about 12 Å apart. Their starting form was proposed by a search on potentials, relaxed by DFT in our DFT code, and scaled to VASP's lattice. Strains count from that clean cell's height. The steps are of 3% strain, until the stress has fallen by a fifth, or for three steps after its highest. A bicrystal goes on past such a fall while it has slid more than it has opened, and for up to six steps after its highest while its stress is rising again. Two more, of 1.5% and 0.75%, then start from the highest point so far, and from any earlier peak that it fell a fifth from. Each step's start is shaken by 0.02 Å, and relaxed without symmetry, by an optimiser of ours, to 0.008 eV/Å, or until its stress is 30% under the highest. So a stress that is marked as not fully relaxed shows only where we stopped, and might have fallen to nothing. No test for saddles follows, and the highest point usually lies slightly past an instability. The perfect crystal is stretched along the same direction, but unshaken and in its smallest cell, so no slip or longer wave can lower its strength. The datasets are Cu, the cutoff is 450 eV, and the Gaussian smearing is 0.15 eV. The bicrystal's mesh is 12×7×1. Stresses are corrected for the basis's own (Pulay) stress, which was found from the bulk's energies, and is +0.9 GPa in r²SCAN. The k-points that are listed for the lattice's runs are counted before the crystal's symmetry reduced them. The paths have no spin.", "known_errors": "In our tests, other shaking and a finer k-mesh changed 15 strengths of six boundaries by a median 2%, but one by over 10% (Cu with Bi), and moved Cu's stresses before the peak by up to 9% of its strength, and Al's by about 5%. Merely rerunning an Ir boundary that rearranges changed its strength by up to 12%. Doubling the cell's narrow side lowered the strength of Mo's Σ5 (310) by 11%, and made the Σ3 (111) of Mo and W give way sooner too, but didn't change that of NiAl's Σ5 (310). A second code, our DFT code, with the unstretched cell's height and shear relaxed, gave seven r²SCAN strengths from 5% lower to 0.5% higher. ", "lab_check": "Ideal strengths of grain boundaries have no lab check, as real ones fail from flaws at far lower stresses.", "the_perfect_crystal": {"strain_percent_and_stress_GPa": {"r²SCAN": [[0.0, 0.1], [3.0, 6.0], [6.0, 10.7], [9.0, 14.6], [12.0, 17.5], [15.0, 19.8], [18.0, 21.4], [21.0, 22.3], [24.0, 22.9], [27.0, 23.0], [28.5, 23.1], [29.25, 23.0], [30.0, 23.0], [33.0, 22.9], [36.0, 22.7]], "PBEsol": [[0.0, 0.1], [3.0, 6.3], [6.0, 11.1], [9.0, 15.0], [12.0, 18.1], [15.0, 20.4], [18.0, 22.1], [21.0, 23.1], [24.0, 23.7], [27.0, 24.0], [30.0, 24.0], [30.75, 24.0], [31.5, 24.0], [33.0, 24.0], [36.0, 23.9], [39.0, 23.6]], "RPBE": [[0.0, 0.0], [3.0, 4.6], [6.0, 8.2], [9.0, 11.1], [12.0, 13.3], [15.0, 15.0], [18.0, 16.2], [21.0, 16.9], [24.0, 17.3], [27.0, 17.5], [28.5, 17.5], [29.25, 17.5], [30.0, 17.5], [33.0, 17.4], [36.0, 17.3]]}, "strength_GPa": {"r²SCAN": 23.1, "PBEsol": 24.0, "RPBE": 17.5}, "r²SCAN_at_the_highest_stress": {"mean_sideways_stress_GPa": 15.7, "shear_stress_on_the_plane_GPa": 0.6}}, "the_boundary": {"strain_percent_and_stress_GPa": {"r²SCAN": [[0.0, -0.5], [3.0, 5.5], [6.0, 10.3], [9.0, 14.4], [12.0, 17.8], [15.0, 19.9], [18.0, 21.4], [21.0, 22.3], [21.75, 15.6, "not fully relaxed"], [22.5, 15.2, "not fully relaxed"], [24.0, 15.3, "not fully relaxed"]], "PBEsol": [[0.0, -0.5], [3.0, 5.8], [6.0, 10.7], [9.0, 14.9], [12.0, 18.3], [15.0, 20.6], [18.0, 22.2], [21.0, 23.4], [22.5, 23.7], [23.25, 14.2, "not fully relaxed"], [24.0, 16.3, "not fully relaxed"], [27.0, 15.6, "not fully relaxed"], [30.0, 16.4, "not fully relaxed"]], "RPBE": [[0.0, -0.5], [3.0, 4.1], [6.0, 7.8], [9.0, 11.0], [12.0, 13.4], [15.0, 15.1], [18.0, 16.3], [19.5, 16.8], [20.25, 17.0], [21.0, 11.4, "not fully relaxed"], [24.0, 11.7, "not fully relaxed"], [27.0, 11.0, "not fully relaxed"]]}, "strength_GPa": {"r²SCAN": 22.3, "PBEsol": 23.7, "RPBE": 17.0}, "r²SCAN_at_the_highest_stress": {"mean_sideways_stress_GPa": 14.0, "shear_stress_on_the_plane_GPa": 0.0}, "r²SCAN_structures": {"most_stretched_bond": {"atoms": "Cu–Cu", "length_A": {"at_0_percent": 2.39, "at_the_highest_stress": 2.96}, "its_nearer_atom_from_a_boundary_A": 1.2}, "roomiest_hole": {"at_0_percent": {"radius_to_the_nearest_nucleus_A": 1.9, "that_atom's_first_distance_from_a_boundary_A": 1}, "at_the_highest_stress": {"radius_to_the_nearest_nucleus_A": 2.0, "that_atom's_first_distance_from_a_boundary_A": 0}, "at_24_percent_not_fully_relaxed": {"radius_to_the_nearest_nucleus_A": 2.4, "that_atom's_first_distance_from_a_boundary_A": 0}}, "largest_sideways_slip_between_neighbours_A": {"at_the_highest_stress": 0.1, "at_24_percent_not_fully_relaxed": 1.3}}}, "result": {"strength_GPa": {"r²SCAN": 22.3, "PBEsol": 23.7, "RPBE": 17.0}, "change_from_the_perfect_crystal_percent": {"r²SCAN": -3.2, "PBEsol": -1.3, "RPBE": -3.0}, "agreement": "The methods span 29% of the highest strength. In r²SCAN, PBEsol and RPBE it's within 10% of the perfect crystal, which is too close to tell."}, "structure": {"about": "The bicrystal at its highest stress, relaxed in r²SCAN, in Cartesian Å. Its boundaries began near 0.5 and 0.0 of its height.", "cell": [[2.533, 0.0, 0.0], [1.267, 4.201, 0.0], [0.0, 0.0, 29.105]], "atoms": ["Cu 3.17 2.20 0.00", "Cu 1.89 0.37 1.48", "Cu 1.89 2.63 2.76", "Cu 0.62 0.67 4.05", "Cu 3.15 2.92 5.35", "Cu 1.88 0.97 6.64", "Cu 1.89 3.22 7.93", "Cu 0.62 1.27 9.22", "Cu 3.15 3.52 10.52", "Cu 1.89 1.56 11.80", "Cu 1.89 3.82 13.08", "Cu 0.63 1.99 14.55", "Cu 1.90 3.82 16.03", "Cu 1.91 1.56 17.30", "Cu 3.17 3.52 18.59", "Cu 0.64 1.27 19.89", "Cu 1.91 3.22 21.18", "Cu 1.91 0.97 22.47", "Cu 3.18 2.92 23.76", "Cu 0.64 0.67 25.07", "Cu 1.90 2.63 26.35", "Cu 1.90 0.37 27.62"]}, "run_times": ["r²SCAN stresses of the perfect crystal, for its lattice, in VASP (1 atoms): 138 s on 16 vCPUs (AMD EPYC).", "PBEsol stresses of the perfect crystal, for its lattice, in VASP (1 atoms): 50 s on 16 vCPUs (AMD EPYC).", "RPBE stresses of the perfect crystal, for its lattice, in VASP (1 atoms): 86 s on 16 vCPUs (AMD EPYC).", "r²SCAN relaxation in VASP, 11 runs (22 atoms): 597 to 2,614 s each on 32 vCPUs (AMD EPYC, Intel Xeon).", "PBEsol relaxation in VASP, 13 runs (22 atoms): 252 to 1,305 s each on 32 vCPUs (AMD EPYC, Intel Xeon).", "RPBE relaxation in VASP, 12 runs (22 atoms): 291 to 1,255 s each on 32 vCPUs (AMD EPYC, Intel Xeon).", "r²SCAN relaxation in VASP, 15 runs (1 atoms): 121 to 333 s each on 16 vCPUs (AMD EPYC, Intel Xeon).", "PBEsol relaxation in VASP, 16 runs (1 atoms): 32 to 76 s each on 16 vCPUs (AMD EPYC, Intel Xeon).", "RPBE relaxation in VASP, 15 runs (1 atoms): 49 to 88 s each on 16 vCPUs (AMD EPYC, Intel Xeon)."]}